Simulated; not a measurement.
{"formula": "Cs2Cr2O7", "space_group": "P-1", "property": "orbital make-up of the electronic states", "method": {"name": "r²SCAN, with Löwdin's projections of the states", "program": "our DFT code", "known_error": "In our tests on 61 crystals, our DFT code and VASP agreed within 0.05 eV on a centre and 1 point on a share nine times in ten, but another choice of orbitals often changes a share by 10 to 60% of itself, and typically moves a centre by 0.1 eV, or by 0.3 for an early metal's d and 0.7 for a metal's p."}, "notes": ["Our DFT code projects the states on free atoms' orbitals, made orthogonal by Löwdin's method, and our own script averages over energy, so counts and shares are approximate.", "A shell's centre is the mean energy of the middle 80% of its filled states, over all its element's atoms, and its marks are the means around their 10% and 90% points. Its count includes its share of the bonds, so a formally empty shell has one too.", "What a shell has below the lowest energy that is counted, as in the 2s bands of N, O and F, is left out, so its count can be short.", "Energies are from the valence-band top, and states are counted down to −12 eV, or −17 for Cs 5p. A shell may have gaps between its marks, so its centre is a mean and needn't be a level. Weight in a distant band can pull a mark far out, and the centre too.", "The shares of the highest filled and the lowest empty state are means over any states that are degenerate with them. Those within 0.3 eV can differ, since a flatter band nearby can outweigh that state.", "The rest of the states lies in shells that aren't named, such as most elements' outer s, or in no orbital, as between the atoms. Most metals' empty p shells aren't projected on, so their neighbours' counts and shares take in part of that weight.", "The empty d shell of Cs isn't projected on, so the other atoms' shares take in part of that weight.", "These states are calculated without spin–orbit coupling, which would split Cs 5p.", "The remaining notes are on the crystal's structure and ground state.", "In a chromate or an alkali metal's vanadate, the gap in r²SCAN can be too wide, as four were by 15 to 23% in our tests."], "values": {"filled_shells": {"Cs 5p": {"electrons_per_atom": 5.9, "centre_eV": -5.61, "lower_mark_eV": -5.8, "upper_mark_eV": -4.4}, "Cr 3d": {"electrons_per_atom": 3.9, "centre_eV": -3.39, "lower_mark_eV": -4.4, "upper_mark_eV": -2.7}, "O 2p": {"electrons_per_atom": 4.7, "centre_eV": -1.93, "lower_mark_eV": -3.9, "upper_mark_eV": -0.3}}, "shares_within_0.3_eV_of_the_valence_band_top_percent": {"O 2p": 98, "the rest": 2}, "shares_within_0.3_eV_of_the_conduction_band_bottom_percent": {"Cr 3d": 55, "O 2p": 39, "the rest": 6}, "shares_of_the_highest_filled_state_percent": {"O 2p": 98, "the rest": 1}, "shares_of_the_lowest_empty_state_percent": {"Cr 3d": 56, "O 2p": 39, "the rest": 5}}, "structure": {"cell": {"a": 7.759, "b": 7.945, "c": 8.091, "alpha": 105.45, "beta": 93.98, "gamma": 110.2}, "sites": [["Cs", "2i", 0.1182, -0.0057, 0.246], ["Cs", "2i", 0.2989, 0.5985, 0.7367], ["Cr", "2i", 0.2159, 0.5125, 0.2391], ["Cr", "2i", 0.4186, 0.1429, 0.7804], ["O", "2i", 0.0499, 0.3437, 0.0946], ["O", "2i", 0.1304, 0.6432, 0.367], ["O", "2i", 0.2723, 0.1743, 0.6518], ["O", "2i", 0.3214, 0.4259, 0.3514], ["O", "2i", 0.3259, 0.0942, 0.9422], ["O", "2i", 0.3776, 0.6474, 0.1344], ["O", "2i", 0.478, 0.9753, 0.6784]], "relaxed_in": "r²SCAN", "starting_structure": "a guess, made by putting other elements into another crystal's structure, and relaxing or resizing it with learned potentials"}, "ground_state": {"method": "r²SCAN", "program": "our DFT code", "energy_above_hull_meV_per_atom": 0, "magnetic_order": "none"}, "notes_on_the_results": {"notes": ["The highest energy at which Cs 5p holds most of the states is −5.37 eV, and the next band begins 0.70 eV above that."]}, "run_times": {"this_property": ["Our DFT code, r²SCAN single point with density of states (22 atoms, 4×4×4 k-mesh, 8×8×8 k-mesh for the density of states): 2.2 min on 16 vCPUs (Intel Xeon)."]}}